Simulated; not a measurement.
{"material": "C2/c SnNb₂O₆(100) on P2₁ HfZrO₄(10-2) [ferroelectric hafnia (210)]", "family": "junctions of semiconductors and insulators", "design": {"substrate": "HfZrO4 P2_1", "film": "SnNb2O6", "fit": 1}, "method": "One abrupt interface between two stoichiometric slabs in vacuum, at 0 K, with the film strained to the substrate. Indices are on the axes of each space group's standard setting. Each crystal was relaxed beforehand in r²SCAN+rVV10 in VASP. The learned potential PET-MAD ranked its faces and endings, and with D3 chose the arrangement, and but for magnetic metals and some other magnets set the film's thinning and inner displacements and each slab's far face, which DFT holds as they are. r²SCAN+rVV10 in our DFT code (PAW, 480 eV, dipole correction) relaxed up to 6 Å on each side of the interface, and the same atoms of each slab alone, for up to three pairs of endings. The values are those of the pair with the highest work of separation less the cost of its two cuts, which is the potential's less what the bare slabs gain in DFT. Band edges are those of the unstrained bulk crystals in HSE06, plus any spin–orbit shift from r²SCAN in VASP, lined up by the atoms' potentials in each slab's middle, and followed to the interface along any field there.", "check_against_measurements": {"summary": "The valence offsets were compared with published measurements on 103 pairs, whatever face was measured, and the conduction offsets on 40, many of them derived from measured gaps. They were 0.91 and 0.93 eV off (root mean square). Half of the valence offsets were within 0.38 eV, but 19 missed by over 1 eV, and the worst by 3.9 eV. Sorted afterwards, those with a face that is said to be made neutral by a partly filled plane, or with a warning of a field, did no better than predicting no change, and those with a gap of over 6 eV were about 1.2 eV off. The work and the dipole are unchecked. About a fifth of the library was added after this comparison: most of its magnets, ordered alloys and semimetals, every crystal of over 24 atoms, and those with Pr, Nd or a noble gas.", "properties": {"valence offset": {"bar": "missed, with a mean error in a change of 0.92 eV, against a bar of 0.35 and 1.76 for predicting no change", "least_change_taken_as_resolved": "0.95 eV"}, "conduction offset": {"bar": "missed, with a mean error in a change of 0.70 eV, against a bar of 0.35 and 1.42 for predicting no change", "least_change_taken_as_resolved": "0.95 eV"}}}, "known_limit": "Our DFT code often warns that a k-mesh, which is shifted off Γ, lacks the crystal's symmetry. For 107 bulk crystals with that warning, the HSE06 gaps were within 0.1 eV of VASP's. Its effect on the slabs is untested.", "warnings": ["HfZrO₄ is a small ordered cell, which stands for a crystal whose mixed atoms are usually disordered. Its gap and band edges may differ from a random one's by a few tenths of an eV.", "Nothing tests how far the two crystals would react in time, or whether this interface could be grown. Other faces, endings or oxygen contents can give very different values."], "caution": "Some of these results are doubtful; see the notes after them.", "substrate": {"formula": "HfZrO4", "space_group": "P2_1", "lattice_lengths_A": [5.039, 5.06, 5.247], "face": "(10-2)", "cells_in_the_ending": 1, "outer_planes_before_relaxing": "HfO, ZrO at 0.3 Å, O₃ at 0.7 Å, O₂ at 1.1 Å", "on_the_relaxed_bare_face": "each element's outermost atom lies at a depth of 0.0 Å for O, 0.7 Å for Zr and 0.9 Å for Hf", "hse06_gap_eV": 5.72, "r2scan_rvv10_gap_without_spin_orbit_coupling_eV": 4.6, "spin_orbit_coupling_included": true, "bare_ionisation_energy_eV": 7.68, "bare_electron_affinity_eV": 1.96}, "film": {"formula": "SnNb2O6", "space_group": "C2/c", "lattice_lengths_A": [17.081, 4.876, 5.55], "face": "(100)", "cells_in_the_ending": 1, "outer_planes_before_relaxing": "Sn, O₂ at 1.2 Å, O₂ at 2.4 Å, Nb₂ at 2.9 Å (the cut goes through a plane of Sn₂, and leaves it partly filled, with Sn)", "on_the_relaxed_bare_face": "each element's outermost atom lies at a depth of 0.0 Å for Sn, 0.7 Å for O and 2.3 Å for Nb", "note": "The lattice lengths are the unstrained crystal's, and the bare levels the strained film's.", "hse06_gap_eV": 2.48, "r2scan_rvv10_gap_without_spin_orbit_coupling_eV": 1.91, "spin_orbit_coupling_included": true, "bare_ionisation_energy_eV": 5.67, "bare_electron_affinity_eV": 3.19}, "fit": "2 cells of SnNb₂O₆(100) on 1 of HfZrO₄(10-2), with [010] along [010], in 57.5 Å² and 204 atoms; the film is strained by +3.8% and +2.4% in the plane and −2.5% along its normal", "values": {"valence_offset_eV": 1.46, "conduction_offset_eV": -1.78, "work_of_separation_J_per_m2": 0.78, "shortest_distance_across_A": 2.09, "interface_dipole_eV": -0.55, "alignment": "straddling (type I), with the lower conduction edge in SnNb₂O₆ and the higher valence edge in SnNb₂O₆"}, "standard_errors": {}, "definitions": {"valence_offset_eV": "The film's valence edge less the substrate's.", "conduction_offset_eV": "The film's conduction edge less the substrate's.", "work_of_separation_J_per_m2": "The energy to part the interface into two relaxed slabs, with the film still strained.", "shortest_distance_across_A": "The shortest distance between an atom of the substrate and one of the film.", "interface_dipole_eV": "How far joining raises the film's levels against the substrate's, from where a common vacuum level puts them."}, "search": ["the learned potential PET-MAD, with D3's dispersion, relaxed 32 placings, and has a work of separation of 0.83 J/m² for this one", "HfZrO₄ ends, before relaxing and in one cell of its face, in HfO, ZrO at 0.3 Å, O₃ at 0.7 Å, O₂ at 1.1 Å", "SnNb₂O₆ ends, before relaxing and in one cell of its face, in Sn, O₂ at 1.2 Å, O₂ at 2.4 Å, Nb₂ at 2.9 Å (the cut goes through a plane of Sn₂, and leaves it partly filled, with Sn)", "HfZrO₄'s indices are on its ordered cell's axes, and its (10-2) is the (210) face of its parent ferroelectric hafnia"], "other_endings": [], "bonding": "shortest distance across 2.09 Å (O–Hf, the film's atom first); contacts within 1.17 times their covalent radii and 0.7 Å of both atoms' shortest: O–Hf 1.7 per nm² at 2.09 Å, Sn–O 5.2 per nm² at 2.11–2.37 Å, O–Zr 1.7 per nm² at 2.26 Å, Sn–Zr 1.7 per nm² at 3.09 Å", "structure": {"cell_A": [[5.06, 0.0, 0.0], [0.0, 11.362, 0.0], [0.0, 0.0, 57.6]], "symbols": "Hf O Zr O O O O O O Zr O Hf Hf O Zr O O O O O O Zr O Hf Hf O Zr O O O O O O Zr O Hf Hf O Zr O O O O O O Zr O Hf Hf O Zr O O O O O O Zr O Hf Hf O Zr O O O O O O Zr O Hf Hf O Zr O O O O O O Zr O Hf Hf O Zr O O O O O O Zr O Hf Sn O O O O Nb Nb O O O O Nb Nb O O O O Sn Sn O O O O Nb Nb O O O O Nb Nb O O O O Sn Sn O O O O Nb Nb O O O O Nb Nb O O O O Sn Sn O O O O Nb Nb O O O O Nb Nb O O O O Sn Sn O O O O Nb Nb O O O O Nb Nb O O O O Sn Sn O O O O Nb Nb O O O O Nb Nb O O O O Sn", "substrate_atoms": 96, "positions_from_the_learned_potential_A": [[0.44, 0.66, 7.95], [1.59, 10.68, 7.13], [2.37, 6.41, 7.76], [1.37, 4.87, 7.08], [1.16, 8.02, 7.91], [3.64, 8.15, 8.08], [1.6, 2.28, 8.08], [4.15, 2.33, 8.16], [4.14, 5.68, 8.48], [0.26, 3.96, 8.51], [4.07, 10.92, 8.82], [2.39, 9.62, 8.64], [4.94, 7.5, 9.5], [1.58, 6.12, 9.59], [2.73, 2.02, 9.77], [1.51, 0.15, 9.64], [1.37, 3.62, 10.22], [3.89, 3.71, 10.42], [1.19, 8.99, 10.32], [3.7, 9.06, 10.52], [4.38, 1.26, 10.84], [4.96, 10.68, 10.87], [4.27, 6.4, 11.13], [2.57, 5.19, 11.17], [0.07, 2.92, 11.93], [1.86, 1.8, 11.87], [2.49, 8.79, 12.21], [1.8, 6.89, 12.21], [1.25, 10.52, 12.53], [3.78, 10.61, 12.68], [1.25, 4.48, 12.7], [3.78, 4.56, 12.84], [4.36, 8.2, 13.13], [5.04, 6.28, 13.16], [4.34, 1.87, 13.46], [2.52, 0.74, 13.46], [5.05, 9.88, 14.24], [1.8, 8.74, 14.24], [2.51, 4.34, 14.54], [1.83, 2.42, 14.57], [1.25, 6.05, 14.86], [3.78, 6.14, 15.01], [1.25, 0.01, 15.02], [3.78, 0.09, 15.17], [4.36, 3.73, 15.46], [5.04, 1.81, 15.49], [4.34, 8.77, 15.79], [2.52, 7.63, 15.79], [5.05, 5.41, 16.57], [1.8, 4.27, 16.57], [2.51, 11.23, 16.87], [1.83, 9.31, 16.9], [1.25, 1.58, 17.19], [3.78, 1.67, 17.33], [1.25, 6.9, 17.35], [3.78, 6.98, 17.5], [4.36, 10.62, 17.79], [5.04, 8.7, 17.82], [4.34, 4.3, 18.11], [2.52, 3.16, 18.12], [5.05, 0.94, 18.9], [1.8, 11.16, 18.9], [2.51, 6.76, 19.2], [1.83, 4.84, 19.23], [1.25, 8.47, 19.51], [3.78, 8.56, 19.66], [1.25, 2.43, 19.68], [3.77, 2.55, 19.85], [4.35, 6.15, 20.13], [5.05, 4.24, 20.16], [4.35, 11.22, 20.45], [2.55, 10.08, 20.43], [0.02, 7.84, 21.23], [1.78, 6.66, 21.25], [2.49, 2.31, 21.51], [1.84, 0.41, 21.55], [1.21, 3.95, 21.86], [3.73, 4.13, 22.06], [1.33, 9.32, 21.95], [3.88, 9.43, 22.14], [4.25, 1.69, 22.47], [0.05, 11.16, 22.55], [4.28, 6.81, 22.81], [2.51, 5.64, 22.83], [4.95, 3.38, 23.59], [1.5, 2.07, 23.66], [2.69, 9.19, 23.76], [1.71, 7.35, 23.94], [1.32, 10.68, 24.15], [3.82, 11.0, 24.21], [1.25, 4.82, 24.28], [3.81, 5.09, 24.6], [4.04, 8.26, 25.06], [0.07, 6.69, 24.89], [3.82, 2.45, 25.05], [2.47, 0.91, 24.93], [1.78, 6.7, 50.52], [2.64, 10.61, 49.78], [3.47, 7.62, 49.69], [0.83, 8.78, 48.63], [0.61, 0.4, 48.7], [1.97, 10.13, 48.15], [4.39, 7.38, 48.13], [2.98, 6.33, 47.28], [3.51, 9.18, 47.33], [0.93, 10.44, 46.32], [0.42, 7.59, 46.25], [1.93, 6.64, 45.47], [4.5, 9.49, 45.47], [3.02, 8.03, 44.99], [3.41, 10.87, 45.0], [1.13, 6.16, 43.84], [0.25, 9.0, 43.84], [4.63, 7.05, 42.63], [1.81, 9.88, 42.63], [0.24, 10.77, 41.42], [1.13, 7.93, 41.42], [3.41, 8.9, 40.25], [3.02, 6.06, 40.25], [4.5, 10.29, 39.78], [1.93, 7.45, 39.78], [0.39, 6.53, 38.98], [0.98, 9.37, 38.98], [3.51, 10.56, 37.94], [2.92, 7.72, 37.94], [4.46, 6.8, 37.14], [1.97, 9.64, 37.14], [0.49, 8.19, 36.67], [0.88, 11.03, 36.67], [3.66, 6.31, 35.51], [2.78, 9.15, 35.51], [2.1, 7.2, 34.3], [4.34, 10.04, 34.3], [2.77, 10.92, 33.09], [3.66, 8.09, 33.09], [0.88, 9.06, 31.92], [0.49, 6.21, 31.92], [1.96, 10.44, 31.48], [4.4, 7.54, 31.44], [2.9, 6.64, 30.66], [3.47, 9.47, 30.71], [0.96, 10.8, 29.62], [0.31, 7.86, 29.59], [1.87, 6.71, 28.58], [4.64, 9.66, 28.98], [2.91, 8.28, 28.31], [3.28, 10.91, 28.35], [1.07, 6.62, 26.92], [0.31, 9.43, 27.34], [2.33, 9.64, 26.82], [1.78, 1.02, 50.52], [2.64, 4.93, 49.78], [3.47, 1.94, 49.69], [0.83, 3.1, 48.63], [0.61, 6.08, 48.7], [1.97, 4.45, 48.15], [4.39, 1.7, 48.13], [2.98, 0.65, 47.28], [3.51, 3.5, 47.33], [0.93, 4.76, 46.32], [0.42, 1.91, 46.25], [1.93, 0.96, 45.47], [4.5, 3.8, 45.47], [3.02, 2.35, 44.99], [3.41, 5.19, 45.0], [1.13, 0.48, 43.84], [0.25, 3.32, 43.84], [4.63, 1.37, 42.63], [1.81, 4.2, 42.63], [0.24, 5.09, 41.42], [1.13, 2.25, 41.42], [3.41, 3.22, 40.25], [3.02, 0.38, 40.25], [4.5, 4.61, 39.78], [1.93, 1.77, 39.78], [0.39, 0.85, 38.98], [0.98, 3.69, 38.98], [3.51, 4.88, 37.94], [2.92, 2.04, 37.94], [4.46, 1.12, 37.14], [1.97, 3.96, 37.14], [0.49, 2.5, 36.67], [0.88, 5.35, 36.67], [3.66, 0.63, 35.51], [2.78, 3.47, 35.51], [2.1, 1.52, 34.3], [4.34, 4.36, 34.3], [2.77, 5.24, 33.09], [3.66, 2.41, 33.09], [0.88, 3.37, 31.92], [0.49, 0.53, 31.92], [2.01, 4.79, 31.45], [4.48, 1.96, 31.46], [3.0, 1.0, 30.57], [3.49, 3.83, 30.69], [0.98, 5.07, 29.54], [0.45, 2.21, 29.47], [2.01, 1.22, 28.72], [4.58, 4.02, 28.74], [3.06, 2.64, 28.41], [3.33, 5.47, 28.28], [1.69, 0.93, 26.85], [0.06, 3.87, 27.08], [2.64, 4.05, 26.03]], "relaxed_positions_A": [[0.44, 0.66, 7.95], [1.59, 10.68, 7.13], [2.37, 6.41, 7.76], [1.37, 4.87, 7.08], [1.16, 8.02, 7.91], [3.64, 8.15, 8.08], [1.6, 2.28, 8.08], [4.15, 2.33, 8.16], [4.14, 5.68, 8.48], [0.26, 3.96, 8.51], [4.07, 10.92, 8.82], [2.39, 9.62, 8.64], [4.94, 7.5, 9.5], [1.58, 6.12, 9.59], [2.73, 2.02, 9.77], [1.51, 0.15, 9.64], [1.37, 3.62, 10.22], [3.89, 3.71, 10.42], [1.19, 8.99, 10.32], [3.7, 9.06, 10.52], [4.38, 1.26, 10.84], [4.96, 10.68, 10.87], [4.27, 6.4, 11.13], [2.57, 5.19, 11.17], [0.07, 2.92, 11.93], [1.86, 1.8, 11.87], [2.49, 8.79, 12.21], [1.8, 6.89, 12.21], [1.25, 10.52, 12.53], [3.78, 10.61, 12.68], [1.25, 4.48, 12.7], [3.78, 4.56, 12.84], [4.36, 8.2, 13.13], [5.04, 6.28, 13.16], [4.34, 1.87, 13.46], [2.52, 0.74, 13.46], [5.05, 9.88, 14.24], [1.8, 8.74, 14.24], [2.51, 4.34, 14.54], [1.83, 2.42, 14.57], [1.25, 6.05, 14.86], [3.78, 6.14, 15.01], [1.25, 0.01, 15.02], [3.78, 0.09, 15.17], [4.36, 3.73, 15.46], [5.04, 1.81, 15.49], [4.34, 8.77, 15.79], [2.52, 7.63, 15.79], [5.05, 5.41, 16.57], [1.8, 4.27, 16.57], [2.51, 11.23, 16.87], [1.83, 9.31, 16.9], [1.25, 1.58, 17.19], [3.78, 1.67, 17.33], [1.25, 6.9, 17.35], [3.78, 6.98, 17.5], [4.36, 10.62, 17.79], [5.04, 8.7, 17.82], [4.34, 4.3, 18.11], [2.52, 3.16, 18.12], [5.05, 0.94, 18.9], [1.8, 11.16, 18.9], [2.51, 6.76, 19.2], [1.83, 4.84, 19.23], [1.25, 8.47, 19.51], [3.78, 8.56, 19.66], [1.25, 2.43, 19.68], [3.77, 2.55, 19.85], [4.36, 6.15, 20.13], [5.05, 4.24, 20.16], [4.36, 11.21, 20.45], [2.55, 10.08, 20.43], [0.01, 7.84, 21.23], [1.79, 6.67, 21.25], [2.49, 2.31, 21.51], [1.85, 0.4, 21.55], [1.2, 3.95, 21.86], [3.72, 4.13, 22.06], [1.33, 9.32, 21.95], [3.88, 9.43, 22.14], [4.26, 1.7, 22.45], [0.05, 11.16, 22.54], [4.28, 6.81, 22.81], [2.52, 5.65, 22.84], [4.95, 3.38, 23.59], [1.51, 2.08, 23.66], [2.69, 9.19, 23.77], [1.71, 7.36, 23.95], [1.32, 10.69, 24.15], [3.82, 11.01, 24.21], [1.25, 4.83, 24.27], [3.81, 5.09, 24.6], [4.03, 8.25, 25.07], [0.07, 6.69, 24.91], [3.83, 2.43, 25.04], [2.47, 0.9, 24.93], [1.78, 6.7, 50.51], [2.65, 10.61, 49.78], [3.48, 7.62, 49.68], [0.84, 8.78, 48.62], [0.61, 0.4, 48.69], [1.98, 10.13, 48.15], [4.4, 7.38, 48.13], [2.98, 6.33, 47.28], [3.51, 9.18, 47.33], [0.93, 10.44, 46.32], [0.43, 7.59, 46.24], [1.94, 6.64, 45.46], [4.51, 9.48, 45.47], [3.02, 8.03, 44.99], [3.42, 10.87, 44.99], [1.13, 6.16, 43.83], [0.25, 9.0, 43.83], [4.63, 7.05, 42.62], [1.81, 9.88, 42.62], [0.25, 10.77, 41.41], [1.13, 7.93, 41.41], [3.42, 8.9, 40.25], [3.02, 6.06, 40.25], [4.51, 10.29, 39.78], [1.94, 7.45, 39.78], [0.39, 6.53, 38.98], [0.99, 9.37, 38.97], [3.51, 10.56, 37.93], [2.93, 7.71, 37.93], [4.47, 6.8, 37.13], [1.98, 9.64, 37.14], [0.49, 8.18, 36.66], [0.89, 11.02, 36.66], [3.66, 6.31, 35.5], [2.78, 9.15, 35.5], [2.1, 7.2, 34.29], [4.34, 10.04, 34.29], [2.78, 10.92, 33.08], [3.66, 8.09, 33.08], [0.89, 9.05, 31.92], [0.49, 6.21, 31.92], [1.96, 10.45, 31.48], [4.4, 7.55, 31.43], [2.91, 6.64, 30.65], [3.47, 9.46, 30.71], [0.96, 10.79, 29.63], [0.31, 7.85, 29.58], [1.89, 6.71, 28.58], [4.64, 9.65, 28.98], [2.92, 8.29, 28.29], [3.27, 10.91, 28.34], [1.08, 6.63, 26.94], [0.31, 9.43, 27.34], [2.32, 9.65, 26.8], [1.78, 1.02, 50.51], [2.65, 4.93, 49.78], [3.48, 1.94, 49.68], [0.84, 3.1, 48.62], [0.61, 6.08, 48.69], [1.98, 4.45, 48.15], [4.4, 1.7, 48.13], [2.98, 0.65, 47.28], [3.51, 3.5, 47.33], [0.93, 4.76, 46.32], [0.43, 1.91, 46.24], [1.94, 0.96, 45.46], [4.51, 3.8, 45.47], [3.02, 2.35, 44.99], [3.42, 5.19, 44.99], [1.13, 0.47, 43.83], [0.25, 3.32, 43.83], [4.63, 1.37, 42.62], [1.81, 4.2, 42.62], [0.25, 5.08, 41.41], [1.13, 2.25, 41.41], [3.42, 3.22, 40.25], [3.02, 0.38, 40.25], [4.51, 4.61, 39.78], [1.94, 1.77, 39.78], [0.39, 0.85, 38.98], [0.99, 3.69, 38.97], [3.51, 4.88, 37.93], [2.93, 2.03, 37.93], [4.47, 1.12, 37.13], [1.98, 3.96, 37.14], [0.49, 2.5, 36.66], [0.89, 5.34, 36.66], [3.66, 0.63, 35.5], [2.78, 3.47, 35.5], [2.1, 1.52, 34.29], [4.34, 4.36, 34.29], [2.78, 5.24, 33.08], [3.66, 2.4, 33.08], [0.89, 3.37, 31.92], [0.49, 0.53, 31.92], [2.0, 4.79, 31.45], [4.48, 1.96, 31.45], [3.0, 0.99, 30.58], [3.49, 3.83, 30.69], [0.99, 5.07, 29.55], [0.44, 2.2, 29.48], [2.01, 1.21, 28.72], [4.58, 4.01, 28.76], [3.06, 2.63, 28.41], [3.33, 5.48, 28.31], [1.67, 0.91, 26.85], [0.02, 3.86, 27.09], [2.65, 4.04, 26.02]], "largest_force_eV_per_A": 0.044}, "notes_on_the_results": {"warnings": ["SnNb₂O₆'s bare levels, and so the dipole, are those of its partly filled plane, and may be far from a real surface's. So may the line-up, where the crystals hardly bond."]}, "run_times": ["structure search with the learned potential PET-MAD and D3 (204 atoms): 939 s on 16 vCPUs (AMD EPYC).", "r²SCAN+rVV10 potentials and edges of a bulk crystal in our DFT code, 2 runs (12 to 18 atoms): 9 to 25 s each on 16 vCPUs (AMD EPYC, Intel Xeon).", "HSE06 band edges of a bulk crystal in our DFT code (12 atoms): 15 s on 16 vCPUs (Intel Xeon).", "HSE06 band edges of a bulk crystal in our DFT code (18 atoms): 12 s on 60 vCPUs (AMD EPYC).", "r²SCAN+rVV10 relaxation of a slab in our DFT code, 3 runs (96 to 204 atoms): 150 to 667 s each on 16 vCPUs (Intel Xeon).", "r²SCAN+rVV10 single point of a slab in our DFT code, 3 runs (96 to 204 atoms): 94 to 295 s each on 16 vCPUs (Intel Xeon)."]}